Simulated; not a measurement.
{"series": "The ideal strength of corundum-type crystals in shear on (0 0 0 1) along [-1 1 0 0]", "what_changes": "the crystal", "about": "These values are gathered from the members' own records, and the series may have further members that aren't given here. A pair of members is compared in the methods that have both. The methods disagree on it if two put it in opposite orders, each by more than any stated margin, and it's otherwise too close to tell if one is within that margin. Signs are counted likewise. A percentage is null where the mean size is within the margin. Agreement between methods doesn't show that they're right.", "quantities": [{"quantity": "the peak stress, in GPa", "methods_and_checks": ["The ideal strength is the first peak of the true stress against the engineering strain, along a path that keeps the cell's periodicity and the symmetry that the load leaves. It is an upper bound for a crystal with no defects, and real ones usually fail far below it. Each functional followed its own path in VASP 6.6.1 (a patched build), but any value of HSE06's is an estimate from a single point. On the cases calculated so far, the main method missed its check against published measurements, most of them taken from abstracts or at second hand: a crystal's lowest limit in shear differed from the stress at an indenter's first pop-in by 38% (1.9 GPa) at the median of 22 crystals, and was the higher in 12, and the order was right in 83% of the pairs whose measurements differ by over 30%."], "members": [{"member": "corundum-type Al2O3", "note": "In r²SCAN the path becomes unstable at about 19.5% strain and 22.8 GPa, which is 98% of its highest stress, by a soft phonon at Γ. Beyond that the crystal would leave this path. It may fail there, or turn into a less symmetric form that carries more, which wasn't followed.", "r2SCAN": 23.4, "PBEsol": 22.9, "RPBE": 17.4, "HSE06": 22.6}, {"member": "corundum-type Ga2O3", "note": "In r²SCAN the path becomes unstable at very roughly 14.3% strain and 10.9 GPa, which is 82% of its highest stress, by a long elastic wave that runs along about (-0.7, 0, 0.8) in x, y and z and moves the atoms along (0, 1, 0), or else by a phonon at Γ, which is imaginary in the same test. The tests place it only between 10.7 and 12.3 GPa. Beyond that the crystal would leave this path. It may fail there, or turn into a less symmetric form that carries more, which wasn't followed.", "r2SCAN": 13.3, "PBEsol": 12.7, "RPBE": 8.52, "HSE06": 12.5}], "agreement": {"margin": 0.2, "all methods": {"on_each_member's_sign": {"agree": 2, "disagree": 0}, "on_each_pair's_order": {"agree": 1, "disagree": 0}}, "PBEsol against r2SCAN": {"on_each_member's_sign": {"agree": 2, "disagree": 0}, "on_each_pair's_order": {"agree": 1, "disagree": 0}, "mean_difference": -0.55, "mean_absolute_difference_as_percent_of_the_mean_size": 3.0, "mean_absolute_difference_in_changes_between_members_as_percent_of_their_mean_size": 1.0}, "RPBE against r2SCAN": {"on_each_member's_sign": {"agree": 2, "disagree": 0}, "on_each_pair's_order": {"agree": 1, "disagree": 0}, "mean_difference": -5.39, "mean_absolute_difference_as_percent_of_the_mean_size": 29.4, "mean_absolute_difference_in_changes_between_members_as_percent_of_their_mean_size": 12.1}, "HSE06 against r2SCAN": {"on_each_member's_sign": {"agree": 2, "disagree": 0}, "on_each_pair's_order": {"agree": 1, "disagree": 0}, "mean_difference": -0.8, "mean_absolute_difference_as_percent_of_the_mean_size": 4.4, "mean_absolute_difference_in_changes_between_members_as_percent_of_their_mean_size": 0.0}}}, {"quantity": "the strain at the peak, in per cent", "methods_and_checks": ["The ideal strength is the first peak of the true stress against the engineering strain, along a path that keeps the cell's periodicity and the symmetry that the load leaves. It is an upper bound for a crystal with no defects, and real ones usually fail far below it. Each functional followed its own path in VASP 6.6.1 (a patched build), but any value of HSE06's is an estimate from a single point. On the cases calculated so far, the main method missed its check against published measurements, most of them taken from abstracts or at second hand: a crystal's lowest limit in shear differed from the stress at an indenter's first pop-in by 38% (1.9 GPa) at the median of 22 crystals, and was the higher in 12, and the order was right in 83% of the pairs whose measurements differ by over 30%."], "members": [{"member": "corundum-type Al2O3", "note": "In r²SCAN the path becomes unstable at about 19.5% strain and 22.8 GPa, which is 98% of its highest stress, by a soft phonon at Γ. Beyond that the crystal would leave this path. It may fail there, or turn into a less symmetric form that carries more, which wasn't followed.", "r2SCAN": 21.0, "PBEsol": 22.5, "RPBE": 21.0}, {"member": "corundum-type Ga2O3", "note": "In r²SCAN the path becomes unstable at very roughly 14.3% strain and 10.9 GPa, which is 82% of its highest stress, by a long elastic wave that runs along about (-0.7, 0, 0.8) in x, y and z and moves the atoms along (0, 1, 0), or else by a phonon at Γ, which is imaginary in the same test. The tests place it only between 10.7 and 12.3 GPa. Beyond that the crystal would leave this path. It may fail there, or turn into a less symmetric form that carries more, which wasn't followed.", "r2SCAN": 21.0, "PBEsol": 21.0, "RPBE": 19.1}], "agreement": {"margin": 2.0, "all methods": {"on_each_member's_sign": {"agree": 2, "disagree": 0}, "on_each_pair's_order": {"agree": 0, "disagree": 0, "too_close_to_tell": 1}}, "PBEsol against r2SCAN": {"on_each_member's_sign": {"agree": 2, "disagree": 0}, "on_each_pair's_order": {"agree": 0, "disagree": 0, "too_close_to_tell": 1}, "mean_difference": 0.75, "mean_absolute_difference_as_percent_of_the_mean_size": 3.6, "mean_absolute_difference_in_changes_between_members_as_percent_of_their_mean_size": null}, "RPBE against r2SCAN": {"on_each_member's_sign": {"agree": 2, "disagree": 0}, "on_each_pair's_order": {"agree": 0, "disagree": 0, "too_close_to_tell": 1}, "mean_difference": -0.95, "mean_absolute_difference_as_percent_of_the_mean_size": 4.5, "mean_absolute_difference_in_changes_between_members_as_percent_of_their_mean_size": null}}}]}